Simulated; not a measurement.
{"reaction": "Ni(CH2CHCH2)Cp + Al(CH3)3 → Ni(CH3)Cp + Al(CH2CHCH2)(CH3)2", "what": "Exchange of ligands in the gas: CH2CHCH2 on Ni changes places with CH3 on the Al of Al(CH3)3.", "abbreviations": {"Cp": "cyclopentadienyl, C5H5", "CH2CHCH2": "allyl"}, "about": "One reaction of two uncharged molecules in the gas. The first is a precursor for atomic layer or chemical vapour deposition, a fragment of one or the product of its earlier exchanges, and the other a co-reactant, etchant, by-product or radical that it may meet. Such reactions run where doses overlap, and are only analogues of those on a surface. The reaction was listed by rule, so the same pair may react faster in another way, and its molecules may never have been made. Each is taken as a monomer, though some, such as BH3 and many of Al's, dimerise. Formulas show which atoms are joined, and no multiple bonds.", "method": {"program": "PySCF 2.15.1, in Gaussian basis sets with density fitting. Elements beyond Kr have scalar-relativistic core potentials, and lighter ones no relativity.", "search": "The learned potential OrbMol-v2 searched each molecule's shapes, conformers and spins. It sought the path from random guesses with the bonds half made, and by drawing the free molecules together, and followed each saddle down on both sides. Isomers of one complex are taken to interconvert freely.", "structures": "The lowest few forms of each molecule and the lowest path's saddles were relaxed in ωB97X-D3(BJ), in def2-TZVP with def2-SVP on C and H. So were that path's intermediates, and the reactants' complex and the deepest one where the potential binds them by over 34 kJ/mol, in one whole spin. That functional also gave the harmonic vibrations (by finite differences), the dipoles, the Mayer bond orders and the Hirshfeld charges, whose free atoms are spherical, spin-restricted Hartree–Fock ones.", "energies": "Single points on those structures in def2-TZVPD, with no counterpoise correction. ωB97M-V is the main method, and each molecule has the spin that is lowest in it. Open shells are unrestricted, and so is a singlet saddle, pair's complex or molecule with a partly filled d shell, where ωB97X-D3(BJ) finds that lower. Those states were tested for stability only in that functional, from which the others start. The d⁰ molecules of Cr, Ru and Os were tested too, unless a doubt says otherwise, but are taken as open shells only where all four functionals prefer that by 8 kJ/mol or more, since exact exchange favours it. Other singlet molecules are restricted and untested. r²SCAN has no exact exchange, and usually puts barriers too low. Spin–orbit coupling is left out, but for the levels of free O, OH and halogen atoms, which are from separate first-order PBE0 runs in our DFT code.", "CCSD(T)": "On restricted Hartree–Fock orbitals with a frozen core, in def2-TZVPP, plus MP2's change on going to def2-QZVPP. It isn't extrapolated to a complete basis. Transition metals' outer s and p shells, and the d shells of Ga to Br and In to I, are correlated in these valence bases with no counterpoise correction, which overbinds their saddles and complexes (by up to 26 kJ/mol, or 39%, in a few tests in MP2).", "thermal_terms": "Ideal gases at 1 bar, of rigid rotors with unscaled harmonic vibrations, each in one conformer. The entropy of modes under about 100 cm⁻¹ is damped by Grimme's formula. All the methods share these terms.", "rates": "Transition-state theory from the free reactants over each saddle, with Eckart's tunnelling. That is in series with their meeting, as hard spheres 5 Å across, and with the products' parting, by detailed balance with such a meeting (or for a single product, with its falling apart at kT/h). They're forward rates, in the limit of high pressure, with any complex in a steady state. An error of 10 kJ/mol changes one eightfold at 300 °C. The shared entropies' error can be tenfold too, and isn't in the spread."}, "known_errors": ["Against measurements on small molecules, ωB97M-V missed three of our five marks. Its reaction enthalpies are off by 7 kJ/mol on average (8%) in 27 cases with no transition metal, which passed, and by 20 (24%) in 14 with one, which missed. Its 16 rates of abstraction are off threefold on average, which passed. Its 12 other rates are off twentyfold, and their changes between like cases by 106%, which missed. The worst are its only two of transition metals: Ti(NMe2)4 with NH3 is ten million times too slow, for no known reason, and Fe(CO)4 with H2, which changes spin, 20,000 times too fast. Its 20 activation energies are off by 7 kJ/mol (42%), which missed. In that order CCSD(T), which lacks that Ti case, is off by 6%, 16%, elevenfold, eightfold and 21%. Four more cases have no calculated rate. Nearly all the rates are of silanes and germanes, and none is of Mo, W, Ru, Rh or Ir, nor of an exchange between centres, a silylation, an addition to an oxo or a transfer of O.", "In 47 random cases with a rate, most of them small, a separate search from other random starts gave one over ten times higher in 1 (2%), by 300,000 times, and over ten times lower in 2.", "DFT refines only the potential's lowest saddle for a stage, unless that fails. "], "molecules": {"Ni(CH2CHCH2)Cp": {"spin": "singlet", "reacting_bonds": ["Ni–C 1.94 Å, order 0.55; summed over that group's 3 donor atoms, 1.96"], "charges_e": ["Ni +0.10"], "dipole_D": 0.98, "symmetry_number": 1}, "Al(CH3)3": {"spin": "singlet", "reacting_bonds": ["Al–C 1.96 Å, order 1.05"], "dipole_D": 0.01, "symmetry_number": 6}, "Ni(CH3)Cp": {"spin": "triplet", "other_spins_over_it_kJ_mol": {"singlet, as one determinant that mixes spins (⟨S²⟩ is 0.85 in ωB97M-V), so the pure spin's gap can be twice this": {"ωB97M-V": 40.9, "PW6B95-D3(BJ)": 37.6, "PBE0-D3(BJ)": 38.9, "r²SCAN-D4": 29.3}}, "reacting_bonds": ["Ni–C 1.95 Å, order 1.05"], "charges_e": ["Ni +0.28"], "dipole_D": 1.49, "symmetry_number": 1}, "Al(CH2CHCH2)(CH3)2": {"spin": "singlet", "reacting_bonds": ["Al–C 2.00 Å, order 0.89; summed over that group's 3 donor atoms, 1.48"], "charges_e": ["Al +0.49"], "dipole_D": 0.7, "symmetry_number": 1}}, "reaction_enthalpy_at_298_K_kJ_mol": {"ωB97M-V": 96.7, "PW6B95-D3(BJ)": 95.2, "PBE0-D3(BJ)": 93.3, "r²SCAN-D4": 135.4, "CCSD(T)": 165.1, "range": "71.8 kJ/mol, 61% of their mean size", "signs": "agree"}, "of_which_zero_point_kJ_mol": -2.3, "reaction_entropy_at_298_K_J_mol_K": 40.1, "ωB97M-V_reaction_free_energy_at_1_bar_kJ_mol": {"100 °C": 81.5, "200 °C": 77.0, "300 °C": 72.4, "400 °C": 67.8}, "paths": [{"whole_spin": "singlet", "tries": 80, "path": "The lowest found. A lower one may exist.", "stages": [{"saddle_between": "the reactants' complex and an intermediate with both the old and the new bonds, by descents on the potential, whose saddle is like this one", "imaginary_mode_cm-1": "146i", "enthalpy_over_the_free_reactants_at_298_K_kJ_mol": {"ωB97M-V": 39.4, "PW6B95-D3(BJ)": 29.7, "PBE0-D3(BJ)": 30.1, "r²SCAN-D4": 44.1, "range": "14.4 kJ/mol, 40% of their mean size", "signs": "agree"}, "of_which_zero_point_kJ_mol": 2.1, "entropy_at_298_K_J_mol_K": -181.9, "parting": ["Ni–C 2.03 Å, order 0.44; summed over that group's 3 donor atoms, 1.52", "Al–C 2.03 Å, order 0.85"], "forming": ["Ni–C 2.50 Å, order 0.24", "Al–C 2.28 Å, order 0.42"], "other_bonds_between_the_two": ["Ni–Al 2.63 Å, order 0.18"], "charge_on_the_first_reactants_atoms_e": 0.23, "spin_on_them": 0.01, "structure_Å": "Ni 0.00 0.00 0.00; C -2.03 -0.84 -0.20; H -1.84 -1.80 0.29; H -2.51 -0.87 -1.18; C -1.93 0.34 0.50; H -2.29 1.26 0.02; C -1.19 0.44 1.75; H -1.55 -0.29 2.50; H -1.12 1.44 2.18; C 1.62 -0.07 -1.50; H 2.07 -1.01 -1.81; C 0.48 0.54 -2.07; H -0.09 0.17 -2.92; C 0.24 1.78 -1.38; H -0.57 2.48 -1.60; C 1.18 1.87 -0.34; H 1.24 2.67 0.40; C 2.04 0.72 -0.40; H 2.87 0.52 0.27; Al 0.61 -0.77 2.44; C -0.17 -1.73 3.98; H -0.51 -1.04 4.78; H -1.02 -2.38 3.72; H 0.60 -2.38 4.44; C 2.06 0.47 2.95; H 2.00 1.47 2.48; H 3.05 0.06 2.70; H 2.05 0.63 4.05; C 0.89 -2.13 0.96; H 1.98 -2.31 0.97; H 0.39 -3.02 1.38; H 0.61 -2.12 -0.11"}, {"no_barrier": "On the potential the free products can fall together into an intermediate with both the old and the new bonds with no barrier. ωB97X-D3(BJ) single points at 18 places on that approach, from +48 to -123 kJ/mol over those molecules in their lowest spins, show none over 4 kJ/mol, though one between two of them wouldn't show, and that functional and basis tend to bind more than ωB97M-V does."}], "lowest_complexes_found": [{"what": "the reactants' complex", "enthalpy_over_the_free_reactants_at_298_K_kJ_mol": {"ωB97M-V": -30.5, "PW6B95-D3(BJ)": -34.6, "PBE0-D3(BJ)": -26.6, "r²SCAN-D4": -26.7, "range": "8.0 kJ/mol, 27% of their mean size", "signs": "agree"}, "entropy_at_298_K_J_mol_K": -180.3, "parting": ["Ni–C 1.96 Å, order 0.58; summed over that group's 3 donor atoms, 2.01", "Al–C 1.97 Å, order 1.06"], "forming": ["Ni–C 3.63 Å, order 0.00", "Al–C 3.43 Å, order 0.00"], "charge_on_the_first_reactants_atoms_e": 0.19}, {"what": "an intermediate with both the old and the new bonds", "enthalpy_over_the_free_reactants_at_298_K_kJ_mol": {"ωB97M-V": -6.0, "PW6B95-D3(BJ)": -5.5, "PBE0-D3(BJ)": -7.3, "r²SCAN-D4": -8.0, "range": "2.5 kJ/mol, of values near zero", "signs": "agree"}, "entropy_at_298_K_J_mol_K": -195.4, "parting": ["Ni–C 2.04 Å, order 0.65; summed over that group's 3 donor atoms, 1.17", "Al–C 2.30 Å, order 0.34"], "forming": ["Ni–C 1.98 Å, order 0.81", "Al–C 2.01 Å, order 0.82; summed over that group's 3 donor atoms, 0.88"], "other_bonds_between_the_two": ["Ni–Al 2.78 Å, order 0.16"], "charge_on_the_first_reactants_atoms_e": 0.09}]}, {"whole_spin": "triplet", "tries": 88, "path": "The lowest found. A lower one may exist.", "stages": [{"no_barrier": "On the potential the free reactants can fall together into an intermediate with both the old and the new bonds with no barrier. ωB97X-D3(BJ) single points at 18 places on that approach, from +69 to -29 kJ/mol over those molecules in their lowest spins, show none over 4 kJ/mol, though one between two of them wouldn't show, and that functional and basis tend to bind more than ωB97M-V does."}, {"no_barrier": "On the potential the free products can fall together into an intermediate with both the old and the new bonds with no barrier. ωB97X-D3(BJ) single points at 17 places on that approach, from -12 to -127 kJ/mol over those molecules in their lowest spins, show none over 4 kJ/mol, though one between two of them wouldn't show, and that functional and basis tend to bind more than ωB97M-V does."}]}], "rates": {"whole_spin": "triplet", "no_saddle": "The methods enter only by the reaction's free energy, so their agreement says nothing of the rate's error.", "°C": [100, 200, 300, 400], "log10_rate_constant_cm3_per_molecule_and_s": {"ωB97M-V": [-20.9, -18.0, -16.0, -14.7], "PW6B95-D3(BJ)": [-20.7, -17.8, -15.9, -14.6], "PBE0-D3(BJ)": [-20.5, -17.6, -15.7, -14.4], "r²SCAN-D4": [-26.4, -22.3, -19.6, -17.7], "CCSD(T)": [-30.5, -25.5, -22.3, -20.0], "range": [10.0, 7.9, 6.6, 5.6]}, "ωB97M-V_log10_chance_per_collision": [-11.4, -8.5, -6.6, -5.3], "ωB97M-V_limited_at_300_°C_by": "the products' parting, so this is only a ceiling, and the need to line up can make the real rate far lower"}, "doubts": ["Some of these results are doubtful; see the notes after them."], "notes_on_the_results": {"doubts": ["CCSD(T) is unsure for Ni(CH2CHCH2)Cp, whose T1 diagnostic is 0.048.", "CCSD(T) is unsure for Ni(CH3)Cp, whose T1 diagnostic is 0.047.", "The singlet saddle mixes spins (⟨S²⟩ is 0.82 in ωB97M-V, for 0), so one determinant describes it poorly, and nothing was projected out.", "The rate is the triplet path's, which the reactants in their lowest spins can reach only by a change of spin. That crossing wasn't calculated, and can make it far slower.", "The singlet path, which the reactants enter with no crossing, gives a log10 rate constant of -19.0 at 300 °C in ωB97M-V, which is what would remain if they never crossed on the way in."]}, "run_times": ["search over shapes, conformers and spins, with the learned potential OrbMol-v2, 4 runs (13 to 19 atoms): 26 to 191 s each on 4 vCPUs (AMD EPYC).", "ωB97X-D3(BJ) relaxations and vibrations, and single points in four functionals, in PySCF, 3 runs (15 to 19 atoms): 401 to 1,554 s each on 8 vCPUs (AMD EPYC, Intel Xeon).", "ωB97X-D3(BJ) relaxations and vibrations, and single points in four functionals, in PySCF (13 atoms): 320 s on 4 vCPUs (AMD EPYC).", "search for a reaction's path, with the learned potential OrbMol-v2, 2 runs (32 atoms): 1,391 to 1,838 s each on 16 vCPUs (AMD EPYC).", "ωB97X-D3(BJ) saddle search and vibrations, and single points in four functionals, in PySCF (32 atoms): 10,012 s on 16 vCPUs (Intel Xeon).", "ωB97X-D3(BJ) single points along a path, in PySCF, 3 runs (32 atoms): 3,195 to 4,034 s each on 16 vCPUs (AMD EPYC).", "ωB97X-D3(BJ) relaxation of a complex, its vibrations, and single points in four functionals, in PySCF, 2 runs (32 atoms): 3,386 to 3,990 s each on 16 vCPUs (AMD EPYC).", "CCSD(T) in a triple-zeta basis, and MP2 in that and a quadruple-zeta one, in PySCF, 2 runs (15 to 19 atoms): 6,221 to 19,012 s each on 32 vCPUs (AMD EPYC).", "CCSD(T) in a triple-zeta basis, and MP2 in that and a quadruple-zeta one, in PySCF (13 atoms): 398 s on 8 vCPUs (AMD EPYC).", "CCSD(T) in a triple-zeta basis, and MP2 in that and a quadruple-zeta one, in PySCF (17 atoms): 924 s on 16 vCPUs (AMD EPYC)."]}